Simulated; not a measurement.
{"material": "I4₁md NbAs(001) on I4₁/a ZrGeO₄(001)", "family": "metals on semiconductors and insulators", "design": {"substrate": "ZrGeO4", "film": "NbAs", "fit": 1}, "method": "One abrupt interface between two stoichiometric slabs in vacuum, at 0 K, with the film strained to the substrate. The bulk runs that line the slabs up are on that build too, but HSE06's edges are from an earlier one, and keep the places that they have there against the middle of r²SCAN+rVV10's gap. Indices are on the axes of each space group's standard setting. Each crystal was relaxed beforehand in r²SCAN+rVV10 in VASP. The learned potential PET-MAD ranked its faces and endings, and with D3 chose the arrangement, and but for magnetic metals and some other magnets set the film's thinning and inner displacements and each slab's far face, which DFT holds as they are. On earlier builds of our DFT code (PAW, 480 eV, dipole correction), r²SCAN+rVV10 first relaxed up to 6 Å on each side of the interface, and the same atoms of each slab alone, for up to three pairs of endings. The reported pair is the one that then had the highest work of separation less the cost of its two cuts, which is the potential's less what the bare slabs gain in DFT. The (001) of NbAs is cut with its metal outermost. Wherever its bare slab's outer plane isn't yet wholly of As, the method starts that slab again with its outer bilayer slid and turned over, so that each Nb lies over an atom of As in the next bilayer, and each As over one of Nb. The film is then joined to the substrate again. PET-MAD, with D3, tries 48 placings of the two relaxed slabs as rigid bodies, and r²SCAN+rVV10 relaxes the best. That cell ends 0.20 J/m² below the first, so it's reported, and its positions from the learned potential are that placing's. In the reported joined cell, NbAs's outer plane is wholly of As. The other bare slab is the search's own, and may not be its lowest. Band edges are those of the unstrained bulk crystals in HSE06, plus any spin–orbit shift, lined up by the atoms' potentials in each slab's middle, and followed to the interface along any field there. The spin–orbit shifts of ZrGeO₄ are from r²SCAN in VASP.", "check_against_measurements": {"summary": "The barriers were compared with published measurements on 249 pairs, whatever face was measured and with a pair's two barriers related by its measured gap, and were 0.45 eV off for electrons and 0.53 for holes (root mean square), with the largest misses on wide gaps. Their differences between two substrates under one metal beat predicting none, though for electrons only narrowly without the gaps of over 5 eV, but those between two metals on one substrate didn't: they were 0.44 eV off against 0.38, though 70% of those measured at 0.2 eV or more had the right sign. The works were compared with those of 62 pairs, mostly from liquid drops on ceramics or glass and then raised by 28% (the median by which the solid metals' calculated surface energies exceed their liquids' measured surface tensions), and were 0.76 J/m² too high on average, most of all on nitrides, SiC and diamond, and their differences were worse than predicting none (1.04 against 0.54 J/m²). The dipole is unchecked. Where two metals' barriers were calculated to differ by 0.65 eV or more, the measured difference was typically a third of that, so a ranking of metals is the calculation's, and may not hold in real contacts. The 25 electron barriers that were calculated at 0.6 eV or less, with 1.5 eV or more for holes, were 0.5 eV too low on average. About a fifth of the library was added after this comparison: most of its magnets, ordered alloys and semimetals, every crystal of over 24 atoms, and those with Pr, Nd or a noble gas. Eleven electron barriers with those metals, seven of them Cr's, were then 0.77 eV off, or 0.43 without Cr on BN, which was 2.2 eV too low. Three more were stopped unfinished.", "properties": {"electron barrier": {"bar": "missed, with an error in a change of substrate of 0.63 eV, against a bar of 0.40 and 1.31 for predicting no change", "least_change_taken_as_resolved": "0.65 eV"}, "hole barrier": {"bar": "missed, with an error in a change of substrate of 0.80 eV, against a bar of 0.40 and 1.71 for predicting no change", "least_change_taken_as_resolved": "0.8 eV"}}, "failed": {"a barrier's change between two metals on one substrate": "an error of 0.44 eV, against a bar of 0.40 and 0.38 for predicting no change", "work of separation": "an error in a change of 1.04 J/m², against a bar of 0.45 and 0.54 for predicting no change"}}, "known_limit": "Against measurements of liquid metals on crystals with a gap, this method's works of separation did worse than predicting no change. They are those of ideal, clean faces, and can be many times the measured ones, above all on diamond, SiC and nitrides. Our DFT code often warns that a k-mesh, which is shifted off Γ, lacks the crystal's symmetry. For 107 bulk crystals with that warning, the HSE06 gaps were within 0.1 eV of VASP's. Its effect on the slabs is untested.", "warnings": ["Nothing tests how far the two crystals would react in time, or whether this interface could be grown. Other faces, endings or oxygen contents can give very different values."], "caution": "Some of these results are doubtful; see the notes after them.", "substrate": {"formula": "ZrGeO4", "space_group": "I4_1/a", "lattice_lengths_A": [4.869, 4.869, 10.553], "face": "(001)", "cells_in_the_ending": 1, "outer_planes_before_relaxing": "O₂, ZrGe at 0.9 Å, O₂ at 1.7 Å, O₂ at 2.6 Å", "on_the_relaxed_bare_face": "each element's outermost atom lies at a depth of 0.0 Å for O, 0.7 Å for Ge and 1.0 Å for Zr", "hse06_gap_eV": 5.78, "r2scan_rvv10_gap_without_spin_orbit_coupling_eV": 4.61, "spin_orbit_coupling_included": true, "bare_ionisation_energy_eV": 8.79, "bare_electron_affinity_eV": 3.01}, "film": {"formula": "NbAs", "space_group": "I4_1md", "lattice_lengths_A": [3.454, 3.454, 11.718], "face": "(001)", "cells_in_the_ending": 1, "outer_planes_before_relaxing": "Nb, As at 1.0 Å, Nb at 2.9 Å", "on_the_relaxed_bare_face": "each element's outermost atom lies at a depth of 0.0 Å for As and 1.0 Å for Nb", "note": "The lattice lengths are the unstrained crystal's, and the bare levels the strained film's.", "bare_work_function_eV": 4.46}, "fit": "2 cells of NbAs(001) on 1 of ZrGeO₄(001), with [110] along [100], in 23.7 Å² and 58 atoms; the film is strained by −0.3% and −0.3% in the plane and +0.4% along its normal", "values": {"electron_barrier_eV": 1.44, "hole_barrier_eV": 4.34, "work_of_separation_J_per_m2": 0.94, "shortest_distance_across_A": 2.45, "interface_dipole_eV": 0.01}, "standard_errors": {}, "definitions": {"electron_barrier_eV": "The substrate's conduction edge less the Fermi level.", "hole_barrier_eV": "The Fermi level less the substrate's valence edge.", "work_of_separation_J_per_m2": "The energy to part the interface into two relaxed slabs, with the film still strained.", "shortest_distance_across_A": "The shortest distance between an atom of the substrate and one of the film.", "interface_dipole_eV": "How far joining raises the film's levels against the substrate's, from where a common vacuum level puts them."}, "search": ["the learned potential PET-MAD, with D3's dispersion, relaxed 32 placings, and has a work of separation of 2.93 J/m² for the first joined cell, against its own bare slabs", "ZrGeO₄ ends, before relaxing and in one cell of its face, in O₂, ZrGe at 0.9 Å, O₂ at 1.7 Å, O₂ at 2.6 Å", "NbAs ends, before relaxing and in one cell of its face, in Nb, As at 1.0 Å, Nb at 2.9 Å"], "other_endings": [], "bonding": "shortest distance across 2.45 Å (Nb–O, the film's atom first); contacts within 1.17 times their covalent radii and 0.7 Å of both atoms' shortest: Nb–O 8.4 per nm² at 2.45 Å, As–Zr 8.4 per nm² at 3.04 Å", "structure": {"cell_A": [[4.869, 0.0, 0.0], [0.0, 4.869, 0.0], [0.0, 0.0, 43.2]], "symbols": "O O Zr Ge O O O O Zr Ge O O O O Zr Ge O O O O Zr Ge O O O O Zr Ge O O O O Zr Ge O O O O Zr Ge O O As Nb As Nb As Nb As Nb As Nb As Nb As Nb As Nb", "substrate_atoms": 42, "positions_from_the_learned_potential_A": [[3.82, 3.63, 7.2], [1.04, 1.23, 7.2], [2.43, 2.43, 8.16], [4.87, 4.87, 7.94], [3.62, 0.88, 8.87], [1.25, 3.98, 8.87], [1.32, 1.59, 9.9], [3.55, 3.28, 9.9], [2.43, 4.87, 10.72], [4.87, 2.43, 10.73], [0.84, 3.74, 11.58], [4.03, 1.13, 11.58], [1.59, 1.14, 12.5], [3.27, 3.73, 12.5], [0.0, 0.0, 13.37], [2.43, 2.43, 13.37], [1.14, 3.27, 14.24], [3.73, 1.59, 14.24], [3.73, 4.03, 15.14], [1.14, 0.84, 15.14], [0.0, 2.43, 16.01], [2.43, 0.0, 16.01], [3.27, 1.3, 16.88], [1.59, 3.57, 16.88], [4.03, 3.57, 17.78], [0.84, 1.3, 17.78], [2.43, 2.43, 18.65], [0.0, 0.0, 18.65], [3.57, 0.84, 19.51], [1.3, 4.03, 19.51], [1.3, 1.59, 20.44], [3.56, 3.28, 20.44], [2.43, 0.0, 21.3], [0.0, 2.43, 21.29], [0.84, 3.75, 22.11], [4.03, 1.11, 22.11], [1.55, 1.19, 23.14], [3.32, 3.68, 23.14], [0.0, 4.87, 23.86], [2.44, 2.43, 24.08], [1.2, 3.48, 24.81], [3.67, 1.39, 24.81], [1.21, 1.21, 36.0], [1.21, 3.65, 35.07], [2.43, 2.43, 33.07], [4.87, 2.43, 32.09], [1.21, 3.65, 30.15], [1.21, 1.22, 29.2], [1.21, 1.21, 26.39], [3.65, 1.21, 27.41], [3.65, 3.65, 36.0], [3.65, 1.21, 35.07], [4.87, 4.86, 33.07], [2.43, 4.87, 32.09], [3.65, 1.22, 30.15], [3.65, 3.65, 29.2], [3.65, 3.65, 26.39], [1.21, 3.65, 27.41]], "relaxed_positions_A": [[3.82, 3.63, 7.2], [1.04, 1.23, 7.2], [2.43, 2.43, 8.16], [4.87, 4.87, 7.94], [3.62, 0.88, 8.87], [1.25, 3.98, 8.87], [1.32, 1.59, 9.9], [3.55, 3.28, 9.9], [2.43, 4.87, 10.72], [4.87, 2.43, 10.73], [0.84, 3.74, 11.58], [4.03, 1.13, 11.58], [1.59, 1.14, 12.5], [3.27, 3.73, 12.5], [0.0, 0.0, 13.37], [2.43, 2.43, 13.37], [1.14, 3.27, 14.24], [3.73, 1.59, 14.24], [3.73, 4.03, 15.14], [1.14, 0.84, 15.14], [0.0, 2.43, 16.01], [2.43, 0.0, 16.01], [3.27, 1.3, 16.88], [1.59, 3.57, 16.88], [4.03, 3.57, 17.78], [0.84, 1.3, 17.78], [2.43, 2.43, 18.65], [0.0, 0.0, 18.65], [3.57, 0.84, 19.51], [1.3, 4.03, 19.51], [1.3, 1.59, 20.42], [3.57, 3.28, 20.42], [2.43, -0.0, 21.29], [-0.0, 2.43, 21.29], [0.85, 3.74, 22.14], [4.01, 1.13, 22.14], [1.55, 1.18, 23.07], [3.32, 3.69, 23.07], [0.0, 4.87, 23.89], [2.43, 2.43, 23.98], [1.24, 3.46, 24.8], [3.63, 1.41, 24.8], [1.21, 1.21, 35.93], [1.22, 3.65, 34.99], [2.43, 2.43, 32.99], [4.87, 2.43, 32.01], [1.22, 3.65, 30.08], [1.22, 1.22, 29.13], [1.2, 1.16, 26.44], [3.63, 1.27, 27.25], [3.65, 3.65, 35.93], [3.65, 1.21, 34.99], [4.87, 4.87, 32.99], [2.43, 4.87, 32.01], [3.65, 1.22, 30.08], [3.65, 3.65, 29.13], [3.67, 3.71, 26.44], [1.24, 3.6, 27.25]], "largest_force_eV_per_A": 0.013}, "notes_on_the_results": {"warnings": ["The joined cell has rearranged, moving an atom of Nb in NbAs by 2.1 Å, and another search could end elsewhere.", "Alone, the slab of NbAs has rearranged, moving an atom of Nb by 2.1 Å, much as in the joined cell. Its bare levels are that slab's, and the work is measured against it.", "The new slab is one more start, and not a search of the face's reconstructions, and the second joined cell is one more placing. A lower joined cell would have a higher work, and could have another line-up and dipole. The comparison with measurements had each search's own bare slabs and joined cell, so it doesn't test a work that is found this way.", "The comparison with measurements had no search of the whole zone, and took every spin–orbit shift from r²SCAN, so it doesn't test how the edges of ZrGeO₄ are found here."]}, "run_times": ["structure search with the learned potential PET-MAD and D3 (58 atoms): 149 s on 16 vCPUs (AMD EPYC).", "r²SCAN+rVV10 potentials and edges of a bulk crystal in our DFT code (12 atoms): 6 s on 16 vCPUs (AMD EPYC).", "HSE06 band edges of a bulk crystal in our DFT code (12 atoms): 14 s on 16 vCPUs (AMD EPYC).", "r²SCAN+rVV10 relaxation of a slab in our DFT code, 3 runs (16 to 58 atoms): 37 to 75 s each on 16 vCPUs (AMD EPYC, Intel Xeon).", "r²SCAN+rVV10 single point of a slab in our DFT code, 3 runs (16 to 58 atoms): 37 to 77 s each on 16 vCPUs (AMD EPYC, Intel Xeon).", "r²SCAN+rVV10 single point of a slab in our DFT code, 2 runs (58 atoms): 95 to 120 s each on 16 vCPUs (AMD EPYC, Intel Xeon).", "r²SCAN+rVV10 single point of a slab in our DFT code, 3 runs (16 to 42 atoms): 50 to 200 s each on 8 vCPUs (Intel Xeon).", "potentials and band edges of a bulk crystal in our DFT code, in r²SCAN+rVV10 (12 atoms): 9 s on 16 vCPUs (Intel Xeon).", "r²SCAN+rVV10 relaxation of a slab in our DFT code (16 atoms): 46 s on 8 vCPUs (AMD EPYC).", "search of a film's placings with the learned potential PET-MAD and D3 (58 atoms): 72 s on 16 vCPUs (AMD EPYC).", "r²SCAN+rVV10 relaxation of a slab in our DFT code (58 atoms): 106 s on 16 vCPUs (AMD EPYC).", "HSE06 band edges of ZrGeO₄, at listed points and over the zone, in our DFT code (12 atoms): 17 s on 16 vCPUs (AMD EPYC)."]}